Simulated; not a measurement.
{"material": "Fm-3m LaH₂(110) on I4mm BaSrTi₂O₆(100) [perovskite (110)]", "family": "metals on semiconductors and insulators", "design": {"substrate": "BaSrTi2O6", "film": "LaH2", "fit": 1}, "method": "One abrupt interface between two stoichiometric slabs in vacuum, at 0 K, with the film strained to the substrate. Indices are on the axes of each space group's standard setting. Each crystal was relaxed beforehand in r²SCAN+rVV10 in VASP. The learned potential PET-MAD ranked its faces and endings, and with D3 chose the arrangement, and but for magnetic metals and some other magnets set the film's thinning and inner displacements and each slab's far face, which DFT holds as they are. r²SCAN+rVV10 in our DFT code (PAW, 480 eV, dipole correction) relaxed up to 6 Å on each side of the interface, and the same atoms of each slab alone, for up to three pairs of endings. The values are those of the pair with the highest work of separation less the cost of its two cuts, which is the potential's less what the bare slabs gain in DFT. Band edges are those of the unstrained bulk crystals in HSE06, plus any spin–orbit shift from r²SCAN in VASP, lined up by the atoms' potentials in each slab's middle, and followed to the interface along any field there.", "check_against_measurements": {"summary": "The barriers were compared with published measurements on 249 pairs, whatever face was measured and with a pair's two barriers related by its measured gap, and were 0.45 eV off for electrons and 0.53 for holes (root mean square), with the largest misses on wide gaps. Their differences between two substrates under one metal beat predicting none, though for electrons only narrowly without the gaps of over 5 eV, but those between two metals on one substrate didn't: they were 0.44 eV off against 0.38, though 70% of those measured at 0.2 eV or more had the right sign. The works were compared with those of 62 pairs, mostly from liquid drops on ceramics or glass and then raised by 28% (the median by which the solid metals' calculated surface energies exceed their liquids' measured surface tensions), and were 0.76 J/m² too high on average, most of all on nitrides, SiC and diamond, and their differences were worse than predicting none (1.04 against 0.54 J/m²). The dipole is unchecked. Where two metals' barriers were calculated to differ by 0.65 eV or more, the measured difference was typically a third of that, so a ranking of metals is the calculation's, and may not hold in real contacts. The 25 electron barriers that were calculated at 0.6 eV or less, with 1.5 eV or more for holes, were 0.5 eV too low on average. About a fifth of the library was added after this comparison: most of its magnets, ordered alloys and semimetals, every crystal of over 24 atoms, and those with Pr, Nd or a noble gas. Eleven electron barriers with those metals, seven of them Cr's, were then 0.77 eV off, or 0.43 without Cr on BN, which was 2.2 eV too low. Three more were stopped unfinished.", "properties": {"electron barrier": {"bar": "missed, with an error in a change of substrate of 0.63 eV, against a bar of 0.40 and 1.31 for predicting no change", "least_change_taken_as_resolved": "0.65 eV"}, "hole barrier": {"bar": "missed, with an error in a change of substrate of 0.80 eV, against a bar of 0.40 and 1.71 for predicting no change", "least_change_taken_as_resolved": "0.8 eV"}}, "failed": {"a barrier's change between two metals on one substrate": "an error of 0.44 eV, against a bar of 0.40 and 0.38 for predicting no change", "work of separation": "an error in a change of 1.04 J/m², against a bar of 0.45 and 0.54 for predicting no change"}}, "known_limit": "Against measurements of liquid metals on crystals with a gap, this method's works of separation did worse than predicting no change. They are those of ideal, clean faces, and can be many times the measured ones, above all on diamond, SiC and nitrides. Our DFT code often warns that a k-mesh, which is shifted off Γ, lacks the crystal's symmetry. For 107 bulk crystals with that warning, the HSE06 gaps were within 0.1 eV of VASP's. Its effect on the slabs is untested.", "warnings": ["BaSrTi₂O₆ is a small ordered cell, which stands for a crystal whose mixed atoms are usually disordered. Its gap and band edges may differ from a random one's by a few tenths of an eV.", "Nothing tests how far the two crystals would react in time, or whether this interface could be grown. Other faces, endings or oxygen contents can give very different values."], "caution": "Some of these results are doubtful; see the notes after them.", "substrate": {"formula": "BaSrTi2O6", "space_group": "I4mm", "lattice_lengths_A": [5.577, 5.577, 7.928], "face": "(100)", "cells_in_the_ending": 1, "outer_planes_before_relaxing": "O₂, BaSrTi₂O₂ at 1.4 Å, O₄ at 2.8 Å (the cut goes through a plane of O₄, and leaves it partly filled, with O₂)", "on_the_relaxed_bare_face": "each element's outermost atom lies at a depth of 0.0 Å for O, 0.9 Å for Ba, 1.1 Å for Sr and 1.2 Å for Ti", "hse06_gap_eV": 3.31, "r2scan_rvv10_gap_without_spin_orbit_coupling_eV": 2.23, "spin_orbit_coupling_included": true, "bare_ionisation_energy_eV": 7.02, "bare_electron_affinity_eV": 3.72}, "film": {"formula": "LaH2", "space_group": "Fm-3m", "lattice_lengths_A": [5.651, 5.651, 5.651], "face": "(110)", "cells_in_the_ending": 1, "outer_planes_before_relaxing": "LaH₂, LaH₂ at 2.0 Å", "on_the_relaxed_bare_face": "each element's outermost atom lies at a depth of 0.0 Å for H and 0.2 Å for La", "note": "The lattice lengths are the unstrained crystal's, and the bare levels the strained film's.", "bare_work_function_eV": 1.7}, "fit": "2 cells of LaH₂(110) on 1 of BaSrTi₂O₆(100), with [001] along [010], in 44.2 Å² and 106 atoms; the film is strained by −0.8% and −1.3% in the plane and +0.7% along its normal", "values": {"electron_barrier_eV": 0.03, "hole_barrier_eV": 3.27, "work_of_separation_J_per_m2": 2.13, "shortest_distance_across_A": 2.38, "interface_dipole_eV": -2.06}, "standard_errors": {"electron_barrier_eV": 0.2, "hole_barrier_eV": 0.2, "interface_dipole_eV": 0.2}, "definitions": {"electron_barrier_eV": "The substrate's conduction edge less the Fermi level.", "hole_barrier_eV": "The Fermi level less the substrate's valence edge.", "work_of_separation_J_per_m2": "The energy to part the interface into two relaxed slabs, with the film still strained.", "shortest_distance_across_A": "The shortest distance between an atom of the substrate and one of the film.", "interface_dipole_eV": "How far joining raises the film's levels against the substrate's, from where a common vacuum level puts them.", "standard_errors": "Rough allowances for tied endings, a field in a slab, charge in r²SCAN's bands or a semimetal's gap on the k-mesh. They aren't statistical, and leave out the method's own error."}, "search": ["the learned potential PET-MAD, with D3's dispersion, relaxed 32 placings, and has a work of separation of 2.28 J/m² for this one", "BaSrTi₂O₆ ends, before relaxing and in one cell of its face, in O₂, BaSrTi₂O₂ at 1.4 Å, O₄ at 2.8 Å (the cut goes through a plane of O₄, and leaves it partly filled, with O₂)", "LaH₂ ends, before relaxing and in one cell of its face, in LaH₂, LaH₂ at 2.0 Å", "BaSrTi₂O₆'s indices are on its ordered cell's axes, and its (100) is the (110) face of its parent perovskite"], "other_endings": [], "bonding": "shortest distance across 2.38 Å (La–O, the film's atom first); contacts within 1.17 times their covalent radii and 0.7 Å of both atoms' shortest: La–O 18.1 per nm² at 2.38–3.06 Å", "structure": {"cell_A": [[5.577, 0.0, 0.0], [0.0, 7.928, 0.0], [0.0, 0.0, 43.2]], "symbols": "O O Ba Sr Ti Ti O O O O O O Ba Sr Ti Ti O O O O O O Ba Sr Ti Ti O O O O O O Ba Sr Ti Ti O O O O O O Ba Sr Ti Ti O O O O O O Ba Sr Ti Ti O O O O O O Ba Sr Ti Ti O O O O La H H La H H La H H La H H La H H La H H La H H La H H La H H La H H La H H La H H", "substrate_atoms": 70, "positions_from_the_learned_potential_A": [[1.21, 2.05, 6.57], [4.34, 5.78, 6.57], [5.57, 7.88, 7.49], [5.55, 3.92, 7.74], [3.04, 5.9, 7.74], [2.51, 1.96, 7.73], [2.77, 7.87, 7.62], [2.8, 3.89, 7.73], [4.06, 5.95, 9.23], [1.21, 5.86, 8.93], [1.5, 1.87, 9.22], [4.34, 1.91, 8.95], [2.77, 3.93, 10.5], [2.8, 7.92, 10.49], [5.52, 1.98, 10.46], [0.05, 5.98, 10.45], [5.57, 3.87, 10.45], [0.02, 7.84, 10.46], [1.4, 1.91, 11.86], [4.18, 1.91, 11.86], [4.19, 5.87, 11.87], [1.39, 5.87, 11.87], [0.0, 7.89, 13.26], [0.0, 3.95, 13.26], [2.79, 5.95, 13.26], [2.79, 1.98, 13.26], [2.79, 7.84, 13.26], [2.79, 3.88, 13.26], [4.19, 5.87, 14.65], [1.39, 5.87, 14.65], [1.4, 1.91, 14.65], [4.18, 1.91, 14.65], [2.79, 3.93, 16.04], [2.79, 7.92, 16.04], [0.0, 1.98, 16.04], [0.0, 5.95, 16.04], [0.0, 3.88, 16.04], [0.0, 7.84, 16.04], [1.4, 1.91, 17.44], [4.18, 1.91, 17.44], [4.19, 5.87, 17.44], [1.39, 5.87, 17.44], [0.0, 7.89, 18.83], [0.0, 3.95, 18.83], [2.79, 5.95, 18.83], [2.79, 1.98, 18.83], [2.79, 7.84, 18.83], [2.79, 3.88, 18.83], [4.16, 5.91, 20.3], [1.39, 5.9, 20.28], [1.43, 1.9, 20.31], [4.19, 1.91, 20.28], [2.79, 3.92, 21.59], [2.79, 7.88, 21.54], [0.01, 1.92, 21.6], [5.57, 5.91, 21.6], [5.58, 3.91, 21.68], [0.01, 7.88, 21.72], [1.36, 1.96, 23.18], [4.21, 1.94, 23.1], [4.22, 5.88, 23.17], [1.37, 5.88, 23.1], [0.0, 7.88, 24.42], [5.57, 3.91, 24.23], [2.72, 5.89, 24.35], [2.86, 1.94, 24.36], [2.79, 7.88, 24.51], [2.81, 3.92, 24.52], [1.57, 5.89, 26.05], [4.03, 1.93, 26.04], [0.01, 1.92, 36.39], [1.33, 7.86, 36.62], [4.26, 7.86, 36.63], [2.8, 7.87, 34.62], [4.18, 1.92, 34.58], [1.41, 1.92, 34.58], [0.01, 1.92, 32.57], [1.42, 7.87, 32.57], [4.17, 7.87, 32.57], [2.8, 7.87, 30.58], [4.24, 1.92, 30.54], [1.34, 1.92, 30.57], [0.02, 1.92, 28.47], [1.27, 7.84, 28.68], [4.32, 7.9, 28.69], [2.8, 7.88, 26.9], [2.55, 1.93, 28.46], [1.43, 1.96, 26.02], [0.01, 5.88, 36.39], [1.33, 3.9, 36.62], [4.26, 3.9, 36.63], [2.8, 3.9, 34.62], [4.18, 5.88, 34.58], [1.41, 5.89, 34.58], [0.01, 5.88, 32.57], [1.42, 3.9, 32.57], [4.17, 3.9, 32.57], [2.8, 3.9, 30.58], [4.25, 5.89, 30.57], [1.35, 5.89, 30.54], [5.57, 5.89, 28.47], [1.27, 3.93, 28.68], [4.32, 3.88, 28.68], [2.8, 3.91, 26.9], [4.17, 5.88, 26.02], [3.06, 5.9, 28.45]], "relaxed_positions_A": [[1.21, 2.05, 6.57], [4.34, 5.78, 6.57], [5.57, 7.88, 7.49], [5.55, 3.92, 7.74], [3.04, 5.9, 7.74], [2.51, 1.96, 7.73], [2.77, 7.87, 7.62], [2.8, 3.89, 7.73], [4.06, 5.95, 9.23], [1.21, 5.86, 8.93], [1.5, 1.87, 9.22], [4.34, 1.91, 8.95], [2.77, 3.93, 10.5], [2.8, 7.92, 10.49], [5.52, 1.98, 10.46], [0.05, 5.98, 10.45], [5.57, 3.87, 10.45], [0.02, 7.84, 10.46], [1.4, 1.91, 11.86], [4.18, 1.91, 11.86], [4.19, 5.87, 11.87], [1.39, 5.87, 11.87], [0.0, 7.89, 13.26], [0.0, 3.95, 13.26], [2.79, 5.95, 13.26], [2.79, 1.98, 13.26], [2.79, 7.84, 13.26], [2.79, 3.88, 13.26], [4.19, 5.87, 14.65], [1.39, 5.87, 14.65], [1.4, 1.91, 14.65], [4.18, 1.91, 14.65], [2.79, 3.93, 16.04], [2.79, 7.92, 16.04], [0.0, 1.98, 16.04], [0.0, 5.95, 16.04], [0.0, 3.88, 16.04], [0.0, 7.84, 16.04], [1.4, 1.91, 17.44], [4.18, 1.91, 17.44], [4.19, 5.87, 17.44], [1.39, 5.87, 17.44], [0.0, 7.89, 18.83], [0.0, 3.95, 18.83], [2.79, 5.95, 18.83], [2.79, 1.98, 18.83], [2.79, 7.84, 18.83], [2.79, 3.88, 18.83], [4.16, 5.91, 20.3], [1.39, 5.9, 20.28], [1.43, 1.9, 20.3], [4.18, 1.91, 20.29], [2.79, 3.92, 21.58], [2.79, 7.88, 21.51], [0.02, 1.92, 21.59], [5.56, 5.9, 21.59], [5.58, 3.91, 21.67], [0.0, 7.87, 21.71], [1.36, 1.95, 23.19], [4.21, 1.94, 23.11], [4.22, 5.87, 23.19], [1.37, 5.88, 23.11], [0.0, 7.87, 24.44], [5.58, 3.91, 24.23], [2.71, 5.89, 24.34], [2.87, 1.93, 24.34], [2.79, 7.87, 24.51], [2.79, 3.91, 24.53], [1.67, 5.9, 26.05], [3.91, 1.92, 26.05], [0.01, 1.92, 36.46], [1.32, 7.87, 36.69], [4.26, 7.87, 36.7], [2.8, 7.87, 34.7], [4.18, 1.93, 34.65], [1.41, 1.93, 34.65], [0.01, 1.93, 32.65], [1.42, 7.87, 32.65], [4.16, 7.87, 32.64], [2.79, 7.87, 30.71], [4.23, 1.93, 30.62], [1.34, 1.93, 30.64], [0.02, 1.92, 28.61], [1.27, 7.85, 28.73], [4.32, 7.9, 28.73], [2.79, 7.87, 26.92], [2.6, 1.93, 28.56], [1.3, 1.96, 26.14], [0.01, 5.89, 36.46], [1.32, 3.9, 36.69], [4.26, 3.9, 36.7], [2.8, 3.91, 34.7], [4.18, 5.89, 34.65], [1.41, 5.89, 34.65], [0.01, 5.89, 32.65], [1.42, 3.91, 32.65], [4.16, 3.91, 32.64], [2.79, 3.91, 30.7], [4.25, 5.89, 30.64], [1.35, 5.89, 30.62], [5.57, 5.89, 28.61], [1.26, 3.93, 28.72], [4.33, 3.89, 28.72], [2.79, 3.91, 26.91], [4.29, 5.86, 26.15], [2.99, 5.89, 28.56]], "largest_force_eV_per_A": 0.056}, "notes_on_the_results": {"warnings": ["BaSrTi₂O₆'s bare levels, and so the dipole, are those of its partly filled plane, and may be far from a real surface's. So may the line-up, where the crystals hardly bond.", "The Fermi level has reached r²SCAN's own conduction band, whose carriers hold it back, so the barriers are less sure. The edges are read just behind the relaxed atoms.", "The joined cell has rearranged, moving an atom of H in LaH₂ by 2.5 Å, and another search could end elsewhere.", "In the joined cell, through much of the slab of LaH₂, some distances between neighbours have changed by about 1.3 Å beyond any strain, so it may no longer have the structure that is named."]}, "run_times": ["structure search with the learned potential PET-MAD and D3 (106 atoms): 282 s on 16 vCPUs (AMD EPYC).", "r²SCAN+rVV10 potentials and edges of a bulk crystal in our DFT code (10 atoms): 10 s on 16 vCPUs (AMD EPYC).", "HSE06 band edges of a bulk crystal in our DFT code (10 atoms): 11 s on 16 vCPUs (AMD EPYC).", "r²SCAN+rVV10 relaxation of a slab in our DFT code, 3 runs (36 to 106 atoms): 44 to 190 s each on 16 vCPUs (Intel Xeon).", "r²SCAN+rVV10 single point of a slab in our DFT code, 3 runs (36 to 106 atoms): 38 to 267 s each on 16 vCPUs (Intel Xeon)."]}